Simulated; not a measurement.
{"material": "Fd-3m MgAl₂O₄(100) on P4/nmm LiOH(001)", "family": "junctions of semiconductors and insulators", "design": {"substrate": "LiOH", "film": "MgAl2O4", "fit": 1}, "method": "One abrupt interface between two stoichiometric slabs in vacuum, at 0 K, with the film strained to the substrate. Indices are on the axes of each space group's standard setting. Each crystal was relaxed beforehand in r²SCAN+rVV10 in VASP. The learned potential PET-MAD ranked its faces and endings, and with D3 chose the arrangement, and but for magnetic metals and some other magnets set the film's thinning and inner displacements and each slab's far face, which DFT holds as they are. r²SCAN+rVV10 in our DFT code (PAW, 480 eV, dipole correction) relaxed up to 6 Å on each side of the interface, and the same atoms of each slab alone, for up to three pairs of endings. The values are those of the pair with the highest work of separation less the cost of its two cuts, which is the potential's less what the bare slabs gain in DFT. A further search with PET-MAD and D3 then tried MgAl₂O₄(100) ending in a chessboard of its tetrahedral cations, which needs a doubled cell. Its best pair of endings was relaxed in the same way, with its next if that was within 0.5 J/m², unless the potential put them over 1.5 J/m² behind the first search's best. They're ranked against single points of the first search's leading pair on that build, whose relaxed bare substrate they use where they share it. In that ranking the cuts' costs are from the bare slabs' DFT energies, with the potential's allowance for one face of a slab having relaxed more than the other. Any lead of under 0.4 J/m² then counts as a tie. Band edges are those of the unstrained bulk crystals in HSE06, plus any spin–orbit shift, lined up by the atoms' potentials in each slab's middle, and followed to the interface along any field there.", "check_against_measurements": {"summary": "The valence offsets were compared with published measurements on 103 pairs, whatever face was measured, and the conduction offsets on 40, many of them derived from measured gaps. They were 0.91 and 0.93 eV off (root mean square). Half of the valence offsets were within 0.38 eV, but 19 missed by over 1 eV, and the worst by 3.9 eV. Sorted afterwards, those with a face that is said to be made neutral by a partly filled plane, or with a warning of a field, did no better than predicting no change, and those with a gap of over 6 eV were about 1.2 eV off. The work and the dipole are unchecked. About a fifth of the library was added after this comparison: most of its magnets, ordered alloys and semimetals, every crystal of over 24 atoms, and those with Pr, Nd or a noble gas.", "properties": {"valence offset": {"bar": "missed, with a mean error in a change of 0.92 eV, against a bar of 0.35 and 1.76 for predicting no change", "least_change_taken_as_resolved": "0.95 eV"}, "conduction offset": {"bar": "missed, with a mean error in a change of 0.70 eV, against a bar of 0.35 and 1.42 for predicting no change", "least_change_taken_as_resolved": "0.95 eV"}}}, "known_limit": "Our DFT code often warns that a k-mesh, which is shifted off Γ, lacks the crystal's symmetry. For 107 bulk crystals with that warning, the HSE06 gaps were within 0.1 eV of VASP's. Its effect on the slabs is untested.", "warnings": ["Nothing tests how far the two crystals would react in time, or whether this interface could be grown. Other faces, endings or oxygen contents can give very different values."], "caution": "Some of these results are doubtful; see the notes after them.", "substrate": {"formula": "LiOH", "space_group": "P4/nmm", "lattice_lengths_A": [3.505, 3.505, 4.086], "face": "(001)", "cells_in_the_ending": 1, "outer_planes_before_relaxing": "H, O at 1.0 Å, Li₂ at 1.8 Å, O at 2.6 Å", "on_the_relaxed_bare_face": "each element's outermost atom lies at a depth of 0.0 Å for H, 1.0 Å for O and 1.8 Å for Li", "hse06_gap_eV": 6.19, "r2scan_rvv10_gap_without_spin_orbit_coupling_eV": 4.93, "spin_orbit_coupling_included": false, "bare_ionisation_energy_eV": 6.0, "bare_electron_affinity_eV": -0.19}, "film": {"formula": "MgAl2O4", "space_group": "Fd-3m", "lattice_lengths_A": [8.062, 8.062, 8.062], "face": "(100)", "cells_in_the_ending": 2, "outer_planes_before_relaxing": "Mg, Al₄O₈ at 1.0 Å, Mg₂ at 2.0 Å, Al₄O₈ at 3.0 Å", "on_the_relaxed_bare_face": "each element's outermost atom lies at a depth of 0.0 Å for Mg, 0.3 Å for O and 0.6 Å for Al", "note": "The lattice lengths are the unstrained crystal's, and the bare levels the strained film's.", "hse06_gap_eV": 7.27, "r2scan_rvv10_gap_without_spin_orbit_coupling_eV": 6.23, "spin_orbit_coupling_included": false, "bare_ionisation_energy_eV": null, "bare_electron_affinity_eV": null}, "fit": "2 cells of MgAl₂O₄(100) on 5 of LiOH(001), with [010] along [120], in 61.4 Å² and 276 atoms; the film is strained by −2.8% and −2.8% in the plane and +3.1% along its normal", "values": {"valence_offset_eV": 0.09, "conduction_offset_eV": 1.17, "work_of_separation_J_per_m2": null, "shortest_distance_across_A": 1.72, "interface_dipole_eV": null, "alignment": "between types I and II, as the two valence edges are nearly level"}, "standard_errors": {}, "definitions": {"valence_offset_eV": "The film's valence edge less the substrate's.", "conduction_offset_eV": "The film's conduction edge less the substrate's.", "work_of_separation_J_per_m2": "The energy to part the interface into two relaxed slabs, with the film still strained.", "shortest_distance_across_A": "The shortest distance between an atom of the substrate and one of the film.", "interface_dipole_eV": "How far joining raises the film's levels against the substrate's, from where a common vacuum level puts them."}, "search": ["LiOH ends, before relaxing and in one cell of its face, in H, O at 1.0 Å, Li₂ at 1.8 Å, O at 2.6 Å", "MgAl₂O₄(100) is made neutral by a partly filled outer plane, and ends, before relaxing and in 2 cells of its face, in Mg, Al₄O₈ at 1.0 Å, Mg₂ at 2.0 Å, Al₄O₈ at 3.0 Å"], "other_endings": null, "bonding": "shortest distance across 1.72 Å (O–H, the film's atom first); contacts within 1.17 times their covalent radii and 0.7 Å of both atoms' shortest: Mg–O 3.3 per nm² at 2.02–2.04 Å, Mg–Li 1.6 per nm² at 2.61 Å", "structure": {"cell_A": [[3.505, 7.009, 0.0], [-7.009, 3.505, 0.0], [0.0, 0.0, 51.84]], "symbols": "H O Li Li O H H O Li Li O H H O Li Li O H H O Li Li O H H O Li Li O H H O Li Li O H H O Li Li O H H O Li Li O H H O Li Li O H H O Li Li O H H O Li Li O H H O Li Li O H H O Li Li O H H O Li Li O H H O Li Li O H H O Li Li O H H O Li Li O H H O Li Li O H H O Li Li O H H O Li Li O H H O Li Li O H H O Li Li O H H O Li Li O H H O Li Li O H H O Li Li O H Mg O O O O Al Al Al Al O O O O Mg Mg O O O O Al Al Al Al O O O O Mg Mg O O O O Al Al Al Al O O O O Mg Mg O O O O Al Al Al Al O O O O Mg Mg O O O O Al Al Al Al O O O O Mg Mg O O O O Al Al Al Al O O O O Mg Mg O O O O Al Al Al Al O O O O Mg Mg O O O O Al Al Al Al O O O O Mg Mg O O O O Al Al Al Al O O O O Mg", "substrate_atoms": 150, "positions_from_the_learned_potential_A": [[-3.5, 5.25, 6.64], [-3.5, 5.25, 7.6], [-3.5, 3.5, 8.44], [-1.75, 5.25, 8.44], [-1.75, 3.5, 9.28], [-1.76, 3.49, 10.24], [-3.51, 5.25, 10.72], [-3.5, 5.26, 11.68], [-3.5, 3.5, 12.52], [-1.75, 5.26, 12.52], [-1.75, 3.5, 13.36], [-1.75, 3.5, 14.33], [-3.5, 5.26, 14.8], [-3.5, 5.26, 15.77], [-3.5, 3.5, 16.61], [-1.75, 5.26, 16.61], [-1.75, 3.5, 17.45], [-1.75, 3.5, 18.41], [-3.5, 5.26, 18.89], [-3.5, 5.26, 19.85], [-3.5, 3.5, 20.69], [-1.75, 5.26, 20.69], [-1.75, 3.5, 21.54], [-1.8, 3.47, 22.49], [-3.58, 5.37, 22.95], [-3.5, 5.27, 23.9], [-3.51, 3.56, 24.79], [-1.72, 5.33, 24.4], [-1.64, 3.7, 25.66], [-1.71, 3.05, 26.4], [-3.5, 8.75, 6.64], [-3.5, 8.76, 7.6], [-3.5, 7.01, 8.44], [-1.75, 8.76, 8.44], [-1.75, 7.01, 9.28], [-1.76, 7.0, 10.24], [-3.51, 8.76, 10.72], [-3.5, 8.76, 11.68], [-3.5, 7.01, 12.52], [-1.75, 8.76, 12.52], [-1.75, 7.01, 13.36], [-1.75, 7.01, 14.33], [-3.5, 8.76, 14.8], [-3.5, 8.76, 15.77], [-3.5, 7.01, 16.61], [-1.75, 8.76, 16.61], [-1.75, 7.01, 17.45], [-1.75, 7.01, 18.41], [-3.5, 8.76, 18.89], [-3.5, 8.76, 19.85], [-3.5, 7.01, 20.69], [-1.75, 8.76, 20.69], [-1.75, 7.01, 21.54], [-1.76, 7.05, 22.5], [-3.42, 8.49, 23.04], [-3.43, 8.64, 23.99], [-3.54, 6.96, 25.02], [-1.72, 8.78, 24.82], [-1.64, 6.76, 25.75], [-1.49, 7.41, 26.49], [-0.0, 1.74, 6.64], [0.0, 1.75, 7.6], [-3.5, 10.51, 8.44], [-5.26, 5.25, 8.44], [-5.25, 3.5, 9.28], [-5.27, 3.49, 10.24], [-0.01, 1.75, 10.72], [-0.0, 1.75, 11.68], [0.0, 0.0, 12.52], [-5.26, 5.26, 12.52], [-5.26, 3.5, 13.36], [-5.26, 3.5, 14.33], [-0.0, 1.75, 14.8], [-0.0, 1.75, 15.77], [0.0, 0.0, 16.61], [-5.26, 5.26, 16.61], [-5.26, 3.5, 17.45], [-5.26, 3.5, 18.41], [-0.0, 1.75, 18.89], [-0.0, 1.75, 19.85], [0.0, 0.0, 20.69], [-5.26, 5.26, 20.69], [-5.26, 3.5, 21.54], [-5.28, 3.5, 22.5], [-0.18, 1.67, 22.86], [-0.08, 1.71, 23.82], [-3.48, 10.46, 24.65], [-5.32, 5.25, 24.61], [-5.27, 3.54, 25.53], [-5.49, 3.63, 26.48], [-0.0, 5.25, 6.64], [0.0, 5.25, 7.6], [0.0, 3.5, 8.44], [1.75, 5.25, 8.44], [-5.25, 7.01, 9.28], [1.74, 3.49, 10.24], [-0.01, 5.25, 10.72], [-0.0, 5.26, 11.68], [-0.0, 3.5, 12.52], [1.75, 5.26, 12.52], [1.75, 3.5, 13.36], [1.75, 3.5, 14.33], [-0.0, 5.26, 14.8], [-0.0, 5.26, 15.77], [-0.0, 3.5, 16.61], [1.75, 5.26, 16.61], [1.75, 3.5, 17.45], [1.75, 3.5, 18.41], [-0.0, 5.26, 18.89], [-0.0, 5.26, 19.85], [-0.0, 3.5, 20.69], [1.75, 5.26, 20.69], [1.75, 3.5, 21.54], [1.72, 3.5, 22.5], [0.11, 5.41, 22.84], [0.04, 5.32, 23.79], [-0.02, 3.52, 24.5], [1.77, 5.21, 24.7], [1.62, 3.47, 25.41], [1.25, 3.28, 26.29], [-0.0, 8.75, 6.64], [0.0, 8.76, 7.6], [0.0, 7.01, 8.44], [-1.75, 1.75, 8.44], [1.76, 7.01, 9.28], [1.74, 7.0, 10.24], [-0.01, 8.76, 10.72], [-0.0, 8.76, 11.68], [-0.0, 7.01, 12.52], [-1.75, 1.75, 12.52], [1.75, 7.01, 13.36], [1.75, 7.01, 14.33], [-0.0, 8.76, 14.8], [-0.0, 8.76, 15.77], [-0.0, 7.01, 16.61], [-1.75, 1.75, 16.61], [1.75, 7.01, 17.45], [1.75, 7.01, 18.41], [-0.0, 8.76, 18.89], [-0.0, 8.76, 19.85], [-0.0, 7.01, 20.69], [-1.75, 1.75, 20.69], [1.75, 7.01, 21.54], [1.77, 7.0, 22.5], [-3.46, 1.74, 23.09], [-3.46, 1.74, 24.05], [0.09, 6.97, 24.8], [-1.71, 1.68, 24.8], [1.8, 6.94, 25.6], [2.24, 6.81, 26.46], [-0.27, 1.63, 45.2], [-3.04, 4.73, 44.86], [0.08, 5.77, 44.86], [2.33, 6.7, 44.88], [-5.4, 4.12, 44.88], [0.64, 7.44, 44.56], [-3.76, 3.11, 44.57], [-4.49, 5.73, 44.56], [1.62, 4.91, 44.58], [0.85, 3.13, 44.66], [-2.07, 2.16, 44.66], [-0.93, 8.42, 44.53], [-3.83, 7.45, 44.53], [-1.48, 5.24, 43.88], [-3.15, 10.25, 43.69], [-3.64, 2.94, 42.71], [-4.61, 5.81, 42.71], [1.63, 4.7, 42.71], [0.68, 7.57, 42.71], [-1.91, 2.19, 42.63], [-1.05, 8.27, 42.62], [-3.64, 7.41, 42.63], [0.7, 3.06, 42.62], [-1.94, 6.61, 42.49], [-1.01, 3.82, 42.51], [-0.19, 1.38, 42.6], [-2.74, 9.02, 42.39], [-4.1, 4.38, 41.56], [1.14, 6.13, 41.56], [0.6, 2.98, 40.71], [-3.54, 7.42, 40.68], [-1.14, 8.22, 40.68], [-1.78, 2.18, 40.71], [-2.78, 9.14, 40.52], [-0.15, 1.27, 40.56], [-1.03, 3.91, 40.56], [-1.9, 6.52, 40.56], [-2.67, 4.81, 40.39], [-5.53, 3.86, 40.4], [2.59, 6.57, 40.4], [-0.27, 5.61, 40.39], [-4.97, 6.97, 39.51], [-3.22, 1.71, 39.51], [-0.12, 1.16, 38.62], [-1.07, 4.01, 38.62], [-1.87, 6.42, 38.62], [-2.82, 9.27, 38.62], [-5.41, 3.9, 38.47], [2.47, 6.53, 38.47], [-0.15, 5.65, 38.47], [-2.78, 4.78, 38.47], [1.56, 4.89, 38.33], [-4.5, 5.54, 38.33], [-3.7, 3.14, 38.33], [0.76, 7.29, 38.33], [-0.59, 2.59, 37.43], [-2.35, 7.84, 37.43], [-2.9, 4.74, 36.54], [-0.04, 5.69, 36.54], [2.36, 6.49, 36.54], [-5.3, 3.94, 36.54], [0.72, 7.41, 36.39], [-3.66, 3.03, 36.39], [-4.54, 5.65, 36.39], [1.6, 4.78, 36.39], [0.83, 3.06, 36.25], [-2.02, 2.11, 36.25], [-0.92, 8.32, 36.25], [-3.77, 7.37, 36.25], [-1.47, 5.22, 35.36], [-6.73, 3.46, 35.36], [-3.62, 2.91, 34.46], [-4.57, 5.77, 34.46], [1.64, 4.66, 34.46], [0.68, 7.52, 34.46], [-1.91, 2.15, 34.32], [-1.03, 8.28, 34.32], [-3.66, 7.41, 34.32], [0.72, 3.03, 34.32], [-1.94, 6.64, 34.17], [-0.99, 3.79, 34.17], [-0.19, 1.39, 34.17], [-2.75, 9.05, 34.17], [-4.1, 4.34, 33.28], [1.16, 6.09, 33.28], [0.6, 2.99, 32.4], [-3.54, 7.44, 32.4], [-1.15, 8.24, 32.4], [-1.79, 2.19, 32.4], [-2.79, 9.16, 32.24], [-0.16, 1.27, 32.24], [-1.03, 3.9, 32.24], [-1.91, 6.53, 32.24], [-2.66, 4.82, 32.1], [-5.53, 3.86, 32.1], [2.59, 6.57, 32.1], [-0.28, 5.62, 32.09], [-4.98, 6.97, 31.24], [-3.22, 1.7, 31.24], [-0.13, 1.17, 30.32], [-1.06, 4.0, 30.29], [-1.87, 6.43, 30.29], [-2.82, 9.26, 30.32], [-5.44, 3.89, 30.16], [2.49, 6.54, 30.15], [-0.17, 5.65, 30.17], [-2.76, 4.78, 30.19], [1.55, 4.91, 30.09], [-4.48, 5.52, 30.11], [-3.69, 3.14, 30.08], [0.75, 7.29, 30.05], [-0.6, 2.54, 29.02], [-2.35, 7.88, 29.03], [-2.93, 4.73, 28.2], [-0.01, 5.68, 28.16], [2.33, 6.48, 28.23], [-5.26, 3.96, 28.25], [0.74, 7.44, 28.19], [-3.69, 2.98, 28.24], [-4.57, 5.69, 28.27], [1.66, 4.75, 28.25], [0.89, 3.1, 27.97], [-2.1, 2.13, 27.89], [-0.86, 8.31, 27.89], [-3.82, 7.31, 27.96], [-1.49, 5.2, 27.02]], "relaxed_positions_A": [[-3.5, 5.25, 6.64], [-3.5, 5.25, 7.6], [-3.5, 3.5, 8.44], [-1.75, 5.25, 8.44], [-1.75, 3.5, 9.28], [-1.76, 3.49, 10.24], [-3.51, 5.25, 10.72], [-3.5, 5.26, 11.68], [-3.5, 3.5, 12.52], [-1.75, 5.26, 12.52], [-1.75, 3.5, 13.36], [-1.75, 3.5, 14.33], [-3.5, 5.26, 14.8], [-3.5, 5.26, 15.77], [-3.5, 3.5, 16.61], [-1.75, 5.26, 16.61], [-1.75, 3.5, 17.45], [-1.75, 3.5, 18.41], [-3.5, 5.26, 18.89], [-3.5, 5.26, 19.85], [-3.5, 3.5, 20.69], [-1.75, 5.26, 20.69], [-1.75, 3.5, 21.54], [-1.79, 3.49, 22.49], [-3.58, 5.38, 22.95], [-3.49, 5.27, 23.9], [-3.5, 3.56, 24.8], [-1.72, 5.32, 24.44], [-1.65, 3.71, 25.67], [-1.71, 3.06, 26.42], [-3.5, 8.75, 6.64], [-3.5, 8.76, 7.6], [-3.5, 7.01, 8.44], [-1.75, 8.76, 8.44], [-1.75, 7.01, 9.28], [-1.76, 7.0, 10.24], [-3.51, 8.76, 10.72], [-3.5, 8.76, 11.68], [-3.5, 7.01, 12.52], [-1.75, 8.76, 12.52], [-1.75, 7.01, 13.36], [-1.75, 7.01, 14.33], [-3.5, 8.76, 14.8], [-3.5, 8.76, 15.77], [-3.5, 7.01, 16.61], [-1.75, 8.76, 16.61], [-1.75, 7.01, 17.45], [-1.75, 7.01, 18.41], [-3.5, 8.76, 18.89], [-3.5, 8.76, 19.85], [-3.5, 7.01, 20.69], [-1.75, 8.76, 20.69], [-1.75, 7.01, 21.54], [-1.74, 7.04, 22.5], [-3.39, 8.47, 23.05], [-3.42, 8.64, 23.99], [-3.54, 6.96, 25.05], [-1.71, 8.77, 24.86], [-1.64, 6.76, 25.76], [-1.49, 7.4, 26.5], [-0.0, 1.74, 6.64], [0.0, 1.75, 7.6], [-3.5, 10.51, 8.44], [-5.26, 5.25, 8.44], [-5.25, 3.5, 9.28], [-5.27, 3.49, 10.24], [-0.01, 1.75, 10.72], [0.0, 1.75, 11.68], [0.0, 0.0, 12.52], [-5.26, 5.26, 12.52], [-5.26, 3.5, 13.36], [-5.26, 3.5, 14.33], [0.0, 1.75, 14.8], [0.0, 1.75, 15.77], [0.0, 0.0, 16.61], [-5.26, 5.26, 16.61], [-5.26, 3.5, 17.45], [-5.26, 3.5, 18.41], [0.0, 1.75, 18.89], [0.0, 1.75, 19.85], [0.0, 0.0, 20.69], [-5.26, 5.26, 20.69], [-5.26, 3.5, 21.54], [-5.28, 3.5, 22.5], [-0.19, 1.68, 22.86], [-0.09, 1.71, 23.82], [-3.48, 10.46, 24.67], [-5.31, 5.24, 24.63], [-5.26, 3.54, 25.54], [-5.49, 3.64, 26.48], [-0.0, 5.25, 6.64], [0.0, 5.25, 7.6], [0.0, 3.5, 8.44], [1.75, 5.25, 8.44], [-5.25, 7.01, 9.28], [1.74, 3.49, 10.24], [-0.01, 5.25, 10.72], [0.0, 5.26, 11.68], [0.0, 3.5, 12.52], [1.75, 5.26, 12.52], [1.75, 3.5, 13.36], [1.75, 3.5, 14.33], [0.0, 5.26, 14.8], [0.0, 5.26, 15.77], [0.0, 3.5, 16.61], [1.75, 5.26, 16.61], [1.75, 3.5, 17.45], [1.75, 3.5, 18.41], [0.0, 5.26, 18.89], [0.0, 5.26, 19.85], [0.0, 3.5, 20.69], [1.75, 5.26, 20.69], [1.75, 3.5, 21.54], [1.72, 3.5, 22.5], [0.12, 5.41, 22.83], [0.03, 5.32, 23.79], [-0.02, 3.52, 24.53], [1.78, 5.2, 24.71], [1.62, 3.46, 25.41], [1.27, 3.28, 26.31], [-0.0, 8.75, 6.64], [0.0, 8.76, 7.6], [0.0, 7.01, 8.44], [-1.75, 1.75, 8.44], [1.76, 7.01, 9.28], [1.74, 7.0, 10.24], [-0.01, 8.76, 10.72], [0.0, 8.76, 11.68], [0.0, 7.01, 12.52], [-1.75, 1.75, 12.52], [1.75, 7.01, 13.36], [1.75, 7.01, 14.33], [0.0, 8.76, 14.8], [0.0, 8.76, 15.77], [0.0, 7.01, 16.61], [-1.75, 1.75, 16.61], [1.75, 7.01, 17.45], [1.75, 7.01, 18.41], [0.0, 8.76, 18.89], [0.0, 8.76, 19.85], [0.0, 7.01, 20.69], [-1.75, 1.75, 20.69], [1.75, 7.01, 21.54], [1.78, 7.01, 22.5], [-3.45, 1.74, 23.1], [-3.46, 1.74, 24.06], [0.09, 6.96, 24.82], [-1.71, 1.69, 24.85], [1.81, 6.93, 25.6], [2.24, 6.81, 26.47], [-0.28, 1.63, 45.23], [-3.04, 4.73, 44.9], [0.07, 5.77, 44.89], [2.33, 6.7, 44.91], [-5.41, 4.12, 44.91], [0.64, 7.44, 44.59], [-3.76, 3.11, 44.61], [-4.49, 5.73, 44.59], [1.62, 4.91, 44.61], [0.85, 3.13, 44.69], [-2.08, 2.16, 44.69], [-0.93, 8.42, 44.57], [-3.83, 7.45, 44.57], [-1.48, 5.24, 43.91], [-3.15, 10.25, 43.72], [-3.64, 2.94, 42.74], [-4.61, 5.81, 42.74], [1.63, 4.7, 42.75], [0.68, 7.58, 42.74], [-1.92, 2.2, 42.66], [-1.05, 8.27, 42.66], [-3.65, 7.41, 42.66], [0.7, 3.07, 42.66], [-1.94, 6.61, 42.53], [-1.01, 3.82, 42.54], [-0.2, 1.39, 42.63], [-2.74, 9.02, 42.43], [-4.11, 4.38, 41.59], [1.14, 6.13, 41.59], [0.59, 2.98, 40.74], [-3.54, 7.43, 40.71], [-1.14, 8.22, 40.71], [-1.78, 2.19, 40.74], [-2.78, 9.14, 40.55], [-0.16, 1.27, 40.6], [-1.04, 3.91, 40.59], [-1.91, 6.52, 40.59], [-2.67, 4.81, 40.42], [-5.53, 3.86, 40.43], [2.59, 6.57, 40.43], [-0.27, 5.61, 40.42], [-4.98, 6.97, 39.54], [-3.22, 1.71, 39.54], [-0.12, 1.16, 38.65], [-1.07, 4.02, 38.65], [-1.87, 6.42, 38.65], [-2.82, 9.27, 38.65], [-5.41, 3.9, 38.5], [2.47, 6.53, 38.5], [-0.16, 5.65, 38.5], [-2.79, 4.78, 38.5], [1.56, 4.89, 38.36], [-4.5, 5.54, 38.36], [-3.7, 3.14, 38.36], [0.76, 7.29, 38.36], [-0.6, 2.59, 37.46], [-2.35, 7.84, 37.46], [-2.9, 4.74, 36.57], [-0.04, 5.69, 36.57], [2.36, 6.49, 36.57], [-5.3, 3.94, 36.57], [0.72, 7.41, 36.43], [-3.66, 3.03, 36.43], [-4.54, 5.65, 36.43], [1.6, 4.78, 36.43], [0.83, 3.06, 36.28], [-2.02, 2.11, 36.28], [-0.92, 8.32, 36.28], [-3.78, 7.37, 36.28], [-1.47, 5.22, 35.39], [-6.73, 3.46, 35.39], [-3.62, 2.91, 34.5], [-4.58, 5.77, 34.49], [1.63, 4.67, 34.5], [0.68, 7.52, 34.49], [-1.91, 2.15, 34.35], [-1.03, 8.28, 34.35], [-3.66, 7.41, 34.35], [0.72, 3.03, 34.35], [-1.95, 6.64, 34.2], [-1.0, 3.79, 34.2], [-0.2, 1.39, 34.2], [-2.75, 9.05, 34.2], [-4.1, 4.34, 33.31], [1.16, 6.09, 33.31], [0.6, 2.99, 32.42], [-3.55, 7.44, 32.42], [-1.15, 8.24, 32.42], [-1.79, 2.19, 32.42], [-2.79, 9.16, 32.27], [-0.16, 1.27, 32.27], [-1.03, 3.9, 32.27], [-1.91, 6.54, 32.27], [-2.66, 4.82, 32.12], [-5.53, 3.86, 32.12], [2.58, 6.57, 32.11], [-0.28, 5.62, 32.11], [-4.98, 6.98, 31.26], [-3.22, 1.7, 31.26], [-0.13, 1.18, 30.33], [-1.07, 4.0, 30.3], [-1.87, 6.43, 30.3], [-2.82, 9.26, 30.33], [-5.44, 3.89, 30.18], [2.49, 6.55, 30.16], [-0.17, 5.65, 30.19], [-2.77, 4.78, 30.2], [1.54, 4.91, 30.1], [-4.49, 5.52, 30.12], [-3.69, 3.14, 30.09], [0.74, 7.29, 30.06], [-0.6, 2.54, 29.03], [-2.35, 7.89, 29.04], [-2.93, 4.73, 28.21], [-0.01, 5.69, 28.17], [2.33, 6.48, 28.24], [-5.26, 3.96, 28.26], [0.75, 7.45, 28.2], [-3.7, 2.98, 28.25], [-4.58, 5.69, 28.29], [1.66, 4.75, 28.26], [0.88, 3.11, 27.98], [-2.1, 2.14, 27.89], [-0.86, 8.3, 27.89], [-3.82, 7.31, 27.97], [-1.49, 5.2, 27.04]], "largest_force_eV_per_A": 0.073}, "notes_on_the_results": {"warnings": ["MgAl₂O₄'s bare levels, and so the dipole, are those of its partly filled plane, and may be far from a real surface's. So may the line-up, where the crystals hardly bond.", "The comparison with measurements was made on an earlier build than this pair's runs, and wasn't repeated on theirs."], "why_null": "Values of other_endings, bare_ionisation_energy_eV, bare_electron_affinity_eV, work_of_separation_J_per_m2 and interface_dipole_eV that aren't known to be sound are left out."}, "run_times": ["structure search with the learned potential PET-MAD and D3 (276 atoms): 1,159 s on 16 vCPUs (AMD EPYC).", "r²SCAN+rVV10 potentials and edges of a bulk crystal in our DFT code, 2 runs (6 to 14 atoms): 3 to 4 s each on 16 vCPUs (AMD EPYC).", "HSE06 band edges of a bulk crystal in our DFT code, 2 runs (6 to 14 atoms): 5 to 11 s each on 16 vCPUs (AMD EPYC, Intel Xeon).", "r²SCAN+rVV10 relaxation of a slab in our DFT code, 3 runs (126 to 276 atoms): 38 to 553 s each on 16 vCPUs (AMD EPYC, Intel Xeon).", "r²SCAN+rVV10 single point of a slab in our DFT code, 3 runs (126 to 276 atoms): 78 to 469 s each on 16 vCPUs (Intel Xeon).", "structure search with the learned potential PET-MAD and D3 (276 atoms): 894 s on 16 vCPUs (Intel Xeon).", "r²SCAN+rVV10 single point of a slab in our DFT code, 3 runs (126 to 276 atoms): 155 to 504 s each on 16 vCPUs (Intel Xeon).", "r²SCAN+rVV10 single point of a slab in our DFT code, 2 runs (126 to 150 atoms): 54 to 111 s each on 8 vCPUs (AMD EPYC).", "potentials and band edges of a bulk crystal in our DFT code, in r²SCAN+rVV10, 2 runs (6 to 14 atoms): 4 to 9 s each on 16 vCPUs (AMD EPYC, Intel Xeon).", "r²SCAN+rVV10 relaxation of a slab in our DFT code (276 atoms): 146 s on 16 vCPUs (AMD EPYC).", "r²SCAN+rVV10 relaxation of a slab in our DFT code (126 atoms): 73 s on 8 vCPUs (AMD EPYC).", "energies of bare slabs, with their faces cut and relaxed, in the learned potential PET-MAD with D3 (126 atoms): 88 s on 4 vCPUs (Intel Xeon).", "HSE06 band edges of LiOH, at listed points and over the zone, in our DFT code (6 atoms): 9 s on 16 vCPUs (AMD EPYC).", "HSE06 band edges of MgAl₂O₄, at listed points and over the zone, in our DFT code (14 atoms): 17 s on 16 vCPUs (AMD EPYC)."]}